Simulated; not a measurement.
{"capacitor": "A film of wurtzite AlN (0001), 8 cation planes thick, at the polar bulk's lattice, between RhAl(110) electrodes, polarised upwards, with one N vacancy in the outermost layer at the bottom face", "model": "It's a periodic stack at 0 K, which starts as one domain with abrupt, coherent interfaces, though the search may move their outermost anions. One slab of the electrode joins the film's top to the next image's bottom, which shorts the capacitor. The cell's area is 83.3 Å², each plane has 10 of the film's cations, and the electrodes are strained onto it. Unless a change is named, the film starts stoichiometric, in whole bilayers. Polarisation is counted from the flat, layered form's, so it points to the metal-polar face.", "method": "Plane-wave PAW DFT in VASP 6.6.1 at 520 eV, with 2 irreducible k-points, Gaussian smearing of 0.15 eV and no spin. For each face the learned potential PET-MAD proposed structures, from a basin-hopping search of the registry and the outermost atoms' places, at one orientation of the electrode. The whole stack's atoms and its third cell vector were then relaxed in r²SCAN+rVV10, with PET-MAD proposing the steps. Every other method is a single point on that structure. In that relaxed stack PET-MAD tried 10 anions to take. After three DFT steps its best starts had 0.03 eV, 0.27 eV, 0.05 eV (from the unrelaxed site), 0.19 eV and 0.00 eV over the one that was relaxed in r²SCAN+rVV10, as a neutral cell. The defect repeats every 83 Å² (1.2×10¹⁴ cm⁻²), with its nearest image 5.4 Å away. A defect can trade electrons with the electrodes, and a charged one is then a sheet of charge, which can cost more than a dilute one would. The N goes to N₂ at 0 K, with no zero-point energy or correction of the molecule's binding. Where atoms took each other's sites, the defect is given where it ended. The emptied site is carried with the cation planes beside it. The bands' shifts are those of the electrostatic potential at the cations. A barrier is the distance from the Fermi level to the film's band edge, extrapolated to its outermost cations along the straight line of the electrostatic potential at its middle's atoms, whose slope is the field. In a polar (001) fluorite that line is fitted with a tail from each face, which falls to 31% a plane, so its field is the one that the middle would have without the faces' distortions. r²SCAN+rVV10's edges are those of a crystal that repeats the film's middle, on a Γ-centred mesh and without spin–orbit coupling. A layer's offset is null where it lacks a fifth or more of the bulk's anions.", "known_errors": "These energies have no measured values to be checked against. Faces of nearly the same energy can have very different barriers, and the search can miss a lower one. Between HfO₂, Hf₀.₅Zr₀.₅O₂ and ZrO₂ on one electrode, beyond the usual shift between those films, 30% of the barriers differed by over 0.25 eV (14% of their mean), and the worst by 2.5 eV, which can reverse the change on switching. So such a difference may come from the face that was found, and not from the film or electrode.", "numerical_checks": "The relaxation took 7 DFT points, and left a largest force of 0.025 eV/Å. A single point with spin ended with no moment over 0.05 µB.", "doubts": ["The electrode is strained by up to 6.4%.", "Some of these results are doubtful; see the notes after them."], "the_film's_bulk": {"lattice": "stress-free", "atoms_in_its_cell": 4, "that_cell's_r²SCAN+rVV10_edges_A": [3.101, 3.101, 4.968], "angles_deg": [90.0, 90.0, 120.0], "gaps_eV": {"r²SCAN+rVV10": 4.93, "PBEsol": 4.22, "LDA": 4.32, "RPBE": 4.34, "TASK": 6.01, "HSE06": 5.67}, "the_polar_phase's_r²SCAN+rVV10_polarisation_across_the_film_uC_per_cm2": 135.2, "its_PBEsol_optical_permittivity": 4.7}, "the_electrodes": {"crystal": "CsCl-type RhAl", "face": "RhAl(110)", "r²SCAN+rVV10_bulk_a_b_c_A": [2.975, 2.975, 2.975], "principal_strains_to_fit_the_film_percent": [6.4, 4.2], "atomic_planes": 5, "atoms_in_its_first_plane": {"Al": 6, "Rh": 6}}, "energy_to_make_it_eV": {"r²SCAN+rVV10": 2.66, "PBEsol": 2.26, "LDA": 2.61, "RPBE": 1.87, "the_methods_agree_in_sign": "yes", "PBEsol_on_a_finer_k-mesh": 2.18}, "without_the_defect": {"outcome": "It stays polar, with 100% of the bulk's polarisation across its middle.", "r²SCAN+rVV10_barriers_at_the_bottom_and_top_eV": {"for_electrons": [3.12, 2.97], "for_holes": [1.8, 1.95]}, "r²SCAN+rVV10_upward_field_MV_per_cm": -0.8}, "r²SCAN+rVV10_surroundings": {"the_emptied_site": {"height_above_the_bottom_cation_plane_A": -0.47, "its_nearest_atoms_before_A": "Al 1.83; Al 1.84; Al 1.86; Rh 2.18; N 2.99", "and_after_A": "Rh 1.55; Al 1.77; Al 1.78; Al 1.85; N 2.90; N 2.94; N 2.94; Al 2.96"}, "electrons_that_the_electrode's_own_atoms_gain_at_the_bottom_and_top_by_Bader": [1.63, 0.01], "cation_planes_from_the_bottom": {"height_A": [0.0, 2.48, 4.97, 7.45, 9.94, 12.42, 14.91, 17.43], "cations'_offset_above_their_layer's_anions_A": [0.54, 0.58, 0.59, 0.59, 0.59, 0.59, 0.59, 0.62], "that_offset_in_the_bulk_A": [0.59, 0.59, 0.59, 0.59, 0.59, 0.59, 0.59, 0.59], "states_at_the_Fermi_level_per_eV_and_cation": [0.0073, 0.00092, 8.6e-05, 1.4e-05, 4.1e-05, 0.0003, 0.0043, 0.016], "cations'_mean_Bader_charge_e": [2.34, 2.4, 2.4, 2.4, 2.4, 2.4, 2.4, 2.23], "that_offset_without_the_defect_A": [0.57, 0.58, 0.59, 0.59, 0.59, 0.59, 0.59, 0.62], "the_defect's_shift_of_the_bands_against_the_Fermi_level_eV": [-0.15, -0.08, -0.06, -0.05, -0.03, -0.02, 0.0, 0.01]}}, "r²SCAN+rVV10_structure": {"formula": "N79Al110Rh30", "cell_A": [[0.0, 5.371, 0.0], [-15.503, 0.0, 0.0], [0.586, 0.985, 30.498]], "only_these_atoms_are_printed": "those within 4.5 Å of the defect", "the_emptied_site_x_y_z_A": [-3.11, 3.5, -0.47], "atoms_x_y_z_A": "Rh -3.82 2.27 -4.51; Al -1.35 3.12 -4.42; Al -3.77 4.87 -4.39; Rh -0.02 2.17 -2.63; Rh -4.92 0.66 -2.55; Al -15.39 4.62 -2.50; Al -5.50 3.43 -2.33; Al -2.36 1.13 -2.32; Rh -3.07 3.56 -2.02; N -15.47 3.64 -0.69; N -1.58 0.84 -0.55; N -6.19 3.42 -0.53; N -4.69 0.72 -0.40; Al -1.56 2.69 -0.12; Al -4.61 2.53 -0.02; Al -3.12 5.21 -0.01; Al -6.22 5.21 0.06; Al 0.00 0.01 0.06; N -1.56 2.63 1.82; N -3.09 5.25 1.89; N -4.62 2.59 1.89; N -0.01 5.31 1.92; N -6.23 5.25 1.94; Al -4.66 0.78 2.46; Al -1.57 0.83 2.46; Al -6.21 3.45 2.48; Al -3.09 3.48 2.49; Al -0.02 3.51 2.49"}, "notes_on_the_results": {"doubts": ["In this stack, the bottom electrode's plane 1, counted from the film, rearranged, with atoms 0.4 Å (rms) from its crystal's sites.", "In the capacitor that it's compared with, a finer k-mesh moves PBEsol's barriers by up to 0.031 eV (0.7% of its gap), and the voltage across the film from -0.165 to -0.217 V (by 31%)."]}, "run_times": ["r²SCAN+rVV10 relaxation of the film's bulk crystal in VASP (4 atoms): 126 s on 32 vCPUs (AMD EPYC).", "r²SCAN+rVV10, PBEsol, LDA, RPBE, TASK band edges of the film's bulk crystal in VASP (4 atoms): 22 s on 32 vCPUs (AMD EPYC).", "HSE06 band edges of the film's bulk crystal in VASP (4 atoms): 49 s on 32 vCPUs (AMD EPYC).", "r²SCAN+rVV10 Berry phases and PBEsol optical permittivity of the film's bulk crystal in VASP (4 atoms): 206 s on 32 vCPUs (Intel Xeon).", "r²SCAN+rVV10 relaxation of an electrode's bulk crystal in VASP (2 atoms): 98 s on 16 vCPUs (AMD EPYC).", "r²SCAN+rVV10 relaxation and single points of a molecule in VASP (2 atoms): 178 s on 16 vCPUs (AMD EPYC).", "search for an interface's structure with the learned potential PET-MAD, 2 runs (140 atoms): 493 to 570 s each on 32 vCPUs (AMD EPYC).", "first relaxation of a capacitor with the learned potential PET-MAD (220 atoms): 25 s on 8 vCPUs (AMD EPYC).", "r²SCAN+rVV10 relaxation of a capacitor in VASP, with steps from PET-MAD, 7 runs (219 to 220 atoms): 1,631 to 2,788 s each on 32 vCPUs (AMD EPYC, Intel Xeon).", "search for a defect's site with the learned potential PET-MAD, 2 runs (220 atoms): 61 to 63 s each on 32 vCPUs (AMD EPYC).", "r²SCAN+rVV10 single point of a capacitor in VASP, with Bader charges by critic2, 2 runs (219 to 220 atoms): 895 to 958 s each on 32 vCPUs (Intel Xeon).", "PBEsol, LDA, RPBE single points of a capacitor in VASP, 2 runs (219 to 220 atoms): 917 to 1,003 s each on 32 vCPUs (AMD EPYC).", "PBEsol single point of a capacitor in VASP, 2 runs (219 to 220 atoms): 742 to 922 s each on 32 vCPUs (AMD EPYC, Intel Xeon).", "r²SCAN+rVV10 single point of a capacitor with spin in VASP, 2 runs (219 to 220 atoms): 1,808 to 2,006 s each on 32 vCPUs (AMD EPYC).", "TASK single point of a capacitor in VASP (220 atoms): 871 s on 32 vCPUs (AMD EPYC).", "r²SCAN+rVV10 band edges and Berry phase of a crystal that repeats the film's middle in VASP (4 atoms): 68 s on 32 vCPUs (AMD EPYC)."]}